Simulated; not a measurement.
{"series": "Wet etching by F⁻ with NH₄⁺, with 3 further water molecules: Si–NH₂, with NH₂ or OH on the centre", "what_changes": "the number of OH groups on the centre", "about": "These values are gathered from the members' own records, and the series may have further members that aren't given here. A pair of members is compared in the methods that have both. The methods disagree on it if two put it in opposite orders, each by more than any stated margin, and it's otherwise too close to tell if one is within that margin. Signs are counted likewise. A percentage is null where the mean size is within the margin. Agreement between methods doesn't show that they're right.", "quantities": [{"quantity": "the free-energy barrier at 25 °C, in kJ/mol, as the largest rise from the separate reactants, their complex or an intermediate", "methods_and_checks": ["Each cluster is a free molecule, whose name gives the bond that breaks after a dash, or as atoms 1 and 2 of its SMILES, and one step's rate isn't a film's etch rate. The functionals' values are def2-TZVPD single points by PySCF 2.15.1, in SMD water unless another continuum is named, on B3LYP-D4's structures, which a learned potential proposed, and with B3LYP-D4's vibrations. Any CCSD(T) is Psi4 1.11's DLPNO, with MP2's correction to the basis limit and ωB97M-V's solvation. The separate reactants are the cluster alone, and the etchant with its waters, each at 1 mol/L but for water, which is pure. Every method's barrier is along the path whose top is the lowest found by ωB97M-V, though it may start from a minimum beside that path, and every method's highest free energy is on that same path, which needn't be the lowest by the other methods. These calculations missed their check against measurements. ωB97M-V's barriers are 13 kJ/mol (17%) off on average for molecules in water, and order 49 of 53 clearly different pairs rightly, but its differences are about as far off as the measured ones are large. Against films' etch rates it's 27 kJ/mol (30%) off for Si, Ge and their compounds, and 44 (54%) too low for metals' oxides. It orders only 24 of 35 clear pairs of films rightly, and wrongly makes nitride faster than silica in dilute HF, and Ge slower than Si in H₂O₂.", "The etchant's parts start together, and the cost of bringing them together from a dilute bath is left out."], "members": [{"member": "Si(NH₂)₃–NH₂", "note": "Associative. Its zero leaves out the coming together of F⁻ and NH₄⁺ from a dilute bath, whose free energy is −6 kJ/mol by ωB97M-V at 1 mol/L, from three waters round each.", "ωB97M-V": 50.3, "PBE0-D3(BJ)": 50.6, "r²SCAN-D4": 47.4, "LC-ωPBE-D3(BJ)": 54.4, "CCSD(T)": 55.7, "ωB97M-V in C-PCM": 52.2}, {"member": "Si(NH₂)₂(OH)–NH₂", "note": "Associative. Its zero leaves out the coming together of F⁻ and NH₄⁺ from a dilute bath, whose free energy is −6 kJ/mol by ωB97M-V at 1 mol/L, from three waters round each.", "ωB97M-V": 42.1, "PBE0-D3(BJ)": 46.0, "r²SCAN-D4": 39.3, "LC-ωPBE-D3(BJ)": 47.3, "CCSD(T)": 46.9, "ωB97M-V in C-PCM": 45.3}, {"member": "Si(NH₂)(OH)₂–NH₂", "note": "Associative. Its zero leaves out the coming together of F⁻ and NH₄⁺ from a dilute bath, whose free energy is −6 kJ/mol by ωB97M-V at 1 mol/L, from three waters round each.", "ωB97M-V": 52.8, "PBE0-D3(BJ)": 49.7, "r²SCAN-D4": 45.5, "LC-ωPBE-D3(BJ)": 57.8, "CCSD(T)": 59.3, "ωB97M-V in C-PCM": 52.6}, {"member": "Si(OH)₃–NH₂", "note": "Associative. Its zero leaves out the coming together of F⁻ and NH₄⁺ from a dilute bath, whose free energy is −6 kJ/mol by ωB97M-V at 1 mol/L, from three waters round each.", "ωB97M-V": 52.7, "PBE0-D3(BJ)": 51.8, "r²SCAN-D4": 40.2, "LC-ωPBE-D3(BJ)": 58.1, "CCSD(T)": 59.2}]}, {"quantity": "the path's highest free energy above the separate reactants at 25 °C, in kJ/mol", "methods_and_checks": ["Each cluster is a free molecule, whose name gives the bond that breaks after a dash, or as atoms 1 and 2 of its SMILES, and one step's rate isn't a film's etch rate. The functionals' values are def2-TZVPD single points by PySCF 2.15.1, in SMD water unless another continuum is named, on B3LYP-D4's structures, which a learned potential proposed, and with B3LYP-D4's vibrations. Any CCSD(T) is Psi4 1.11's DLPNO, with MP2's correction to the basis limit and ωB97M-V's solvation. The separate reactants are the cluster alone, and the etchant with its waters, each at 1 mol/L but for water, which is pure. Every method's barrier is along the path whose top is the lowest found by ωB97M-V, though it may start from a minimum beside that path, and every method's highest free energy is on that same path, which needn't be the lowest by the other methods. These calculations missed their check against measurements. ωB97M-V's barriers are 13 kJ/mol (17%) off on average for molecules in water, and order 49 of 53 clearly different pairs rightly, but its differences are about as far off as the measured ones are large. Against films' etch rates it's 27 kJ/mol (30%) off for Si, Ge and their compounds, and 44 (54%) too low for metals' oxides. It orders only 24 of 35 clear pairs of films rightly, and wrongly makes nitride faster than silica in dilute HF, and Ge slower than Si in H₂O₂.", "The etchant's parts start together, and the cost of bringing them together from a dilute bath is left out."], "members": [{"member": "Si(NH₂)₃–NH₂", "ωB97M-V": 50.3, "PBE0-D3(BJ)": 50.6, "r²SCAN-D4": 47.4, "LC-ωPBE-D3(BJ)": 54.4, "CCSD(T)": 55.7, "ωB97M-V in C-PCM": 52.2}, {"member": "Si(NH₂)₂(OH)–NH₂", "ωB97M-V": 42.1, "PBE0-D3(BJ)": 46.0, "r²SCAN-D4": 39.3, "LC-ωPBE-D3(BJ)": 47.3, "CCSD(T)": 46.9, "ωB97M-V in C-PCM": 45.3}, {"member": "Si(NH₂)(OH)₂–NH₂", "ωB97M-V": 52.8, "PBE0-D3(BJ)": 49.7, "r²SCAN-D4": 45.5, "LC-ωPBE-D3(BJ)": 57.8, "CCSD(T)": 59.3, "ωB97M-V in C-PCM": 52.6}, {"member": "Si(OH)₃–NH₂", "ωB97M-V": 52.7, "PBE0-D3(BJ)": 51.8, "r²SCAN-D4": 40.2, "LC-ωPBE-D3(BJ)": 58.1, "CCSD(T)": 59.2}]}]}